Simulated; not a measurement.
{"formula": "Sc4Ru3Ag", "space_group": "P4/mmm", "property": "plasma frequency and Fermi velocity", "method": {"name": "r²SCAN", "program": "The DFT code and BoltzTraP2 26.3.1", "known_error": "In our tests on 28 metals, its plasma frequencies missed the measured ones by 13% in the median and were mostly too high, most of all in the magnets Fe and FeSn, at 1.7 and 2.6 times the measured."}, "notes": ["BoltzTraP2 interpolated the bands from 913 irreducible k-points. The sums over the Fermi surface are at 300 K, without spin–orbit coupling. The plasma frequency is Drude's, unscreened. All electrons are taken to have one mean free path λ, which isn't calculated. Correlations that make electrons heavier are left out."], "values": {"plasma_frequency_eV": 4.51, "rms_fermi_velocity_1e5_m_per_s": 5.57, "resistivity_times_mean_free_path_1e-16_ohm_m2": 14.6, "lowest_plasma_frequency_eV": 4.35, "highest_plasma_frequency_eV": 4.81, "resistivity_times_mean_free_path_along_best_axis_1e-16_ohm_m2": 14.3, "resistivity_times_mean_free_path_along_worst_axis_1e-16_ohm_m2": 14.7}, "structure": {"cell": {"a": 4.565, "c": 6.525}, "sites": [["Sc", "4i", 0, 0.5, 0.2374], ["Ru", "1a", 0, 0, 0], ["Ru", "1b", 0, 0, 0.5], ["Ru", "1c", 0.5, 0.5, 0], ["Ag", "1d", 0.5, 0.5, 0.5]], "relaxed_in": "r²SCAN", "starting_structure": "a guess, made by putting other elements into a known structure and scaling its cell"}, "ground_state": {"method": "r²SCAN", "program": "dft", "energy_above_hull_meV_per_atom": 10, "magnetic_order": "none"}, "notes_on_the_results": {"notes": ["The plasma frequency is 4.35 eV in the ab plane and 4.81 along c, with a root mean square of 4.51. On their own k-mesh, these sums have 0.43 states per eV and atom at the Fermi level.", "The resistivity times λ is 14.7 × 10⁻¹⁶ Ω m² in the ab plane and 14.3 along c, with a harmonic mean of 14.6."]}, "run_times": {"this_property": ["r²SCAN single point with band energies, 2 runs (8 atoms, 360 k-points): 19 s (bands at 60 k-points) and 22 s (bands at 144 k-points) on 4 vCPUs (Intel Xeon).", "r²SCAN single point with band energies, 5 runs (8 atoms, 360 k-points): from 6 s (bands at 356 k-points) to 10 s (bands at 913 k-points) on 16 vCPUs (AMD EPYC), summing to 40 s.", "BoltzTraP2, band interpolation and Boltzmann transport, 4 runs (8 atoms, 6 bands): from 5 s (356 irreducible k-points) to 9 s (913 irreducible k-points) on 4 vCPUs (AMD EPYC), summing to 27 s.", "Together these used 15 vCPU-minutes."]}}